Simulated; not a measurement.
{"series": "Diffusion of Ag along grain boundaries of Rh (fcc)", "what_changes": "the boundary", "about": "These values are gathered from the members' own records, and the series may have further members that aren't given here. A pair of members is compared in the methods that have both. The methods disagree on it if two put it in opposite orders, each by more than any stated margin, and it's otherwise too close to tell if one is within that margin. Signs are counted likewise. A percentage is null where the mean size is within the margin. Agreement between methods doesn't show that they're right.", "quantities": [{"quantity": "activation energy in the easiest direction, in eV", "methods_and_checks": ["r²SCAN forms and saddles in the DFT code, from a learned potential's search, with the other methods as single points on those structures, scaled to their own lattices. They're at 0 K, with one defect in a small periodic cell. Each activation energy counts from the lowest state in its own cell, so a boundary that binds the mover can have a higher one than the crystal and still carry more. H, B, C, N and O were made to travel only as interstitials. This sort missed its lab check, of activation energies in metals. Differences between guests in one metal were off by 0.41 eV, or 148% of their measured size. Differences between metals' self-diffusion were off by 0.50 eV, or 54% of their measured size. Most guests' measurements are of the triple product, which includes segregation, and were compared with the route's top over the guest in the perfect crystal. The median of three of our higher-energy boundaries stood for a polycrystal. Each was taken in its easiest direction, though a real polycrystal needs the harder ones too."], "members": [{"member": "Σ3 (111)[1-10] symmetric tilt boundary", "r²SCAN": 3.09, "PBEsol": 3.44, "RPBE": 2.86}, {"member": "Σ11 (113)[1-10] symmetric tilt boundary", "r²SCAN": 2.51, "PBEsol": 2.74, "RPBE": 2.32}, {"member": "Σ3 (112)[1-10] symmetric tilt boundary", "r²SCAN": 2.43, "PBEsol": 2.67, "RPBE": 2.23}, {"member": "Σ9 (221)[1-10] symmetric tilt boundary", "r²SCAN": 2.18, "PBEsol": 2.35, "RPBE": 1.98}, {"member": "Σ5 (001) twist boundary", "r²SCAN": 2.12, "PBEsol": 2.23, "RPBE": 1.94}, {"member": "Σ9 (114)[1-10] symmetric tilt boundary", "note": "For Ag as an interstitial, or on a site beside an interstitial Rh atom, at the boundary: the host can rebuild around it into a structure that is 1.70 eV lower in r²SCAN, at the relaxations' settings. That was set aside, so its forms here are only metastable, and a route through rebuilt ones might have a lower top.", "r²SCAN": 2.44, "PBEsol": 2.81, "RPBE": 2.28}, {"member": "Σ7 (321)[-111] symmetric tilt boundary", "r²SCAN": 1.75, "PBEsol": 1.84, "RPBE": 1.58}, {"member": "Σ5 (210)[001] symmetric tilt boundary", "r²SCAN": 2.57, "PBEsol": 2.71, "RPBE": 2.35}, {"member": "Σ5 (310)[001] symmetric tilt boundary", "note": "For Ag as an interstitial, or on a site beside an interstitial Rh atom, at the boundary: its highest hop along [001] moves 7 atoms at once, by 9.3 Å in all, in a cell only 9.7 Å wide, so its barrier may depend on that width.", "r²SCAN": 2.08, "PBEsol": 2.1, "RPBE": 1.9}], "agreement": {"margin": 0.05, "all methods": {"on_each_member's_sign": {"agree": 9, "disagree": 0}, "on_each_pair's_order": {"agree": 29, "disagree": 2, "too_close_to_tell": 5}}, "PBEsol against r²SCAN": {"on_each_member's_sign": {"agree": 9, "disagree": 0}, "on_each_pair's_order": {"agree": 30, "disagree": 2, "too_close_to_tell": 4}, "mean_difference": 0.191, "mean_absolute_difference_as_percent_of_the_mean_size": 8.1, "mean_absolute_difference_in_changes_between_members_as_percent_of_their_mean_size": 32.1}, "RPBE against r²SCAN": {"on_each_member's_sign": {"agree": 9, "disagree": 0}, "on_each_pair's_order": {"agree": 31, "disagree": 0, "too_close_to_tell": 5}, "mean_difference": -0.192, "mean_absolute_difference_as_percent_of_the_mean_size": 8.2, "mean_absolute_difference_in_changes_between_members_as_percent_of_their_mean_size": 6.2}}}, {"quantity": "segregation energy of the lowest state, in eV (negative where it's bound)", "methods_and_checks": ["r²SCAN forms and saddles in the DFT code, from a learned potential's search, with the other methods as single points on those structures, scaled to their own lattices. They're at 0 K, with one defect in a small periodic cell. Each activation energy counts from the lowest state in its own cell, so a boundary that binds the mover can have a higher one than the crystal and still carry more. H, B, C, N and O were made to travel only as interstitials. This sort missed its lab check, of activation energies in metals. Differences between guests in one metal were off by 0.41 eV, or 148% of their measured size. Differences between metals' self-diffusion were off by 0.50 eV, or 54% of their measured size. Most guests' measurements are of the triple product, which includes segregation, and were compared with the route's top over the guest in the perfect crystal. The median of three of our higher-energy boundaries stood for a polycrystal. Each was taken in its easiest direction, though a real polycrystal needs the harder ones too."], "members": [{"member": "Σ3 (111)[1-10] symmetric tilt boundary", "r²SCAN": -0.09, "PBEsol": -0.08, "RPBE": -0.08}, {"member": "Σ11 (113)[1-10] symmetric tilt boundary", "r²SCAN": -0.36, "PBEsol": -0.35, "RPBE": -0.34}, {"member": "Σ3 (112)[1-10] symmetric tilt boundary", "r²SCAN": -0.37, "PBEsol": -0.36, "RPBE": -0.35}, {"member": "Σ9 (221)[1-10] symmetric tilt boundary", "r²SCAN": -0.34, "PBEsol": -0.33, "RPBE": -0.32}, {"member": "Σ5 (001) twist boundary", "r²SCAN": -0.71, "PBEsol": -0.69, "RPBE": -0.67}, {"member": "Σ9 (114)[1-10] symmetric tilt boundary", "note": "For Ag as an interstitial, or on a site beside an interstitial Rh atom, at the boundary: the host can rebuild around it into a structure that is 1.70 eV lower in r²SCAN, at the relaxations' settings. That was set aside, so its forms here are only metastable, and a route through rebuilt ones might have a lower top.", "r²SCAN": -0.8, "PBEsol": -0.75, "RPBE": -0.74}, {"member": "Σ7 (321)[-111] symmetric tilt boundary", "r²SCAN": -0.3, "PBEsol": -0.29, "RPBE": -0.29}, {"member": "Σ5 (210)[001] symmetric tilt boundary", "r²SCAN": -0.81, "PBEsol": -0.79, "RPBE": -0.78}, {"member": "Σ5 (310)[001] symmetric tilt boundary", "note": "For Ag as an interstitial, or on a site beside an interstitial Rh atom, at the boundary: its highest hop along [001] moves 7 atoms at once, by 9.3 Å in all, in a cell only 9.7 Å wide, so its barrier may depend on that width.", "r²SCAN": -0.75, "PBEsol": -0.72, "RPBE": -0.71}], "agreement": {"margin": 0.05, "all methods": {"on_each_member's_sign": {"agree": 9, "disagree": 0}, "on_each_pair's_order": {"agree": 28, "disagree": 0, "too_close_to_tell": 8}}, "PBEsol against r²SCAN": {"on_each_member's_sign": {"agree": 9, "disagree": 0}, "on_each_pair's_order": {"agree": 29, "disagree": 0, "too_close_to_tell": 7}, "mean_difference": 0.0189, "mean_absolute_difference_as_percent_of_the_mean_size": 3.8, "mean_absolute_difference_in_changes_between_members_as_percent_of_their_mean_size": 4.5}, "RPBE against r²SCAN": {"on_each_member's_sign": {"agree": 9, "disagree": 0}, "on_each_pair's_order": {"agree": 28, "disagree": 0, "too_close_to_tell": 8}, "mean_difference": 0.0278, "mean_absolute_difference_as_percent_of_the_mean_size": 5.5, "mean_absolute_difference_in_changes_between_members_as_percent_of_their_mean_size": 6.1}}}, {"quantity": "activation energy in the easiest direction less the perfect crystal's, in eV", "methods_and_checks": ["r²SCAN forms and saddles in the DFT code, from a learned potential's search, with the other methods as single points on those structures, scaled to their own lattices. They're at 0 K, with one defect in a small periodic cell. Each activation energy counts from the lowest state in its own cell, so a boundary that binds the mover can have a higher one than the crystal and still carry more. H, B, C, N and O were made to travel only as interstitials. This sort missed its lab check, of activation energies in metals. Differences between guests in one metal were off by 0.41 eV, or 148% of their measured size. Differences between metals' self-diffusion were off by 0.50 eV, or 54% of their measured size. Most guests' measurements are of the triple product, which includes segregation, and were compared with the route's top over the guest in the perfect crystal. The median of three of our higher-energy boundaries stood for a polycrystal. Each was taken in its easiest direction, though a real polycrystal needs the harder ones too."], "members": [{"member": "Σ3 (111)[1-10] symmetric tilt boundary", "r²SCAN": -0.37, "PBEsol": -0.39, "RPBE": -0.34}, {"member": "Σ11 (113)[1-10] symmetric tilt boundary", "r²SCAN": -0.95, "PBEsol": -1.09, "RPBE": -0.88}, {"member": "Σ3 (112)[1-10] symmetric tilt boundary", "r²SCAN": -1.02, "PBEsol": -1.15, "RPBE": -0.97}, {"member": "Σ9 (221)[1-10] symmetric tilt boundary", "r²SCAN": -1.28, "PBEsol": -1.47, "RPBE": -1.22}, {"member": "Σ5 (001) twist boundary", "r²SCAN": -1.34, "PBEsol": -1.59, "RPBE": -1.26}, {"member": "Σ9 (114)[1-10] symmetric tilt boundary", "note": "For Ag as an interstitial, or on a site beside an interstitial Rh atom, at the boundary: the host can rebuild around it into a structure that is 1.70 eV lower in r²SCAN, at the relaxations' settings. That was set aside, so its forms here are only metastable, and a route through rebuilt ones might have a lower top.", "r²SCAN": -1.01, "PBEsol": -1.01, "RPBE": -0.92}, {"member": "Σ7 (321)[-111] symmetric tilt boundary", "r²SCAN": -1.7, "PBEsol": -1.99, "RPBE": -1.62}, {"member": "Σ5 (210)[001] symmetric tilt boundary", "r²SCAN": -0.89, "PBEsol": -1.11, "RPBE": -0.85}, {"member": "Σ5 (310)[001] symmetric tilt boundary", "note": "For Ag as an interstitial, or on a site beside an interstitial Rh atom, at the boundary: its highest hop along [001] moves 7 atoms at once, by 9.3 Å in all, in a cell only 9.7 Å wide, so its barrier may depend on that width.", "r²SCAN": -1.37, "PBEsol": -1.72, "RPBE": -1.3}], "agreement": {"margin": 0.05, "all methods": {"on_each_member's_sign": {"agree": 9, "disagree": 0}, "on_each_pair's_order": {"agree": 29, "disagree": 2, "too_close_to_tell": 5}}, "PBEsol against r²SCAN": {"on_each_member's_sign": {"agree": 9, "disagree": 0}, "on_each_pair's_order": {"agree": 30, "disagree": 2, "too_close_to_tell": 4}, "mean_difference": -0.177, "mean_absolute_difference_as_percent_of_the_mean_size": 16.0, "mean_absolute_difference_in_changes_between_members_as_percent_of_their_mean_size": 32.4}, "RPBE against r²SCAN": {"on_each_member's_sign": {"agree": 9, "disagree": 0}, "on_each_pair's_order": {"agree": 31, "disagree": 0, "too_close_to_tell": 5}, "mean_difference": 0.0633, "mean_absolute_difference_as_percent_of_the_mean_size": 5.7, "mean_absolute_difference_in_changes_between_members_as_percent_of_their_mean_size": 5.5}}}, {"quantity": "activation energy of that mover's dilute flux in the easiest direction less the perfect crystal's, in eV (with the segregation energy counted)", "methods_and_checks": ["r²SCAN forms and saddles in the DFT code, from a learned potential's search, with the other methods as single points on those structures, scaled to their own lattices. They're at 0 K, with one defect in a small periodic cell. Each activation energy counts from the lowest state in its own cell, so a boundary that binds the mover can have a higher one than the crystal and still carry more. H, B, C, N and O were made to travel only as interstitials. This sort missed its lab check, of activation energies in metals. Differences between guests in one metal were off by 0.41 eV, or 148% of their measured size. Differences between metals' self-diffusion were off by 0.50 eV, or 54% of their measured size. Most guests' measurements are of the triple product, which includes segregation, and were compared with the route's top over the guest in the perfect crystal. The median of three of our higher-energy boundaries stood for a polycrystal. Each was taken in its easiest direction, though a real polycrystal needs the harder ones too."], "members": [{"member": "Σ3 (111)[1-10] symmetric tilt boundary", "r²SCAN": -0.46, "PBEsol": -0.47, "RPBE": -0.41}, {"member": "Σ11 (113)[1-10] symmetric tilt boundary", "r²SCAN": -1.31, "PBEsol": -1.43, "RPBE": -1.22}, {"member": "Σ3 (112)[1-10] symmetric tilt boundary", "r²SCAN": -1.39, "PBEsol": -1.52, "RPBE": -1.32}, {"member": "Σ9 (221)[1-10] symmetric tilt boundary", "r²SCAN": -1.62, "PBEsol": -1.81, "RPBE": -1.54}, {"member": "Σ5 (001) twist boundary", "r²SCAN": -2.05, "PBEsol": -2.28, "RPBE": -1.92}, {"member": "Σ9 (114)[1-10] symmetric tilt boundary", "note": "For Ag as an interstitial, or on a site beside an interstitial Rh atom, at the boundary: the host can rebuild around it into a structure that is 1.70 eV lower in r²SCAN, at the relaxations' settings. That was set aside, so its forms here are only metastable, and a route through rebuilt ones might have a lower top.", "r²SCAN": -1.81, "PBEsol": -1.75, "RPBE": -1.65}, {"member": "Σ7 (321)[-111] symmetric tilt boundary", "r²SCAN": -2.0, "PBEsol": -2.28, "RPBE": -1.91}, {"member": "Σ5 (210)[001] symmetric tilt boundary", "r²SCAN": -1.69, "PBEsol": -1.9, "RPBE": -1.63}, {"member": "Σ5 (310)[001] symmetric tilt boundary", "note": "For Ag as an interstitial, or on a site beside an interstitial Rh atom, at the boundary: its highest hop along [001] moves 7 atoms at once, by 9.3 Å in all, in a cell only 9.7 Å wide, so its barrier may depend on that width.", "r²SCAN": -2.12, "PBEsol": -2.44, "RPBE": -2.01}], "agreement": {"margin": 0.05, "all methods": {"on_each_member's_sign": {"agree": 9, "disagree": 0}, "on_each_pair's_order": {"agree": 33, "disagree": 2, "too_close_to_tell": 1}}, "PBEsol against r²SCAN": {"on_each_member's_sign": {"agree": 9, "disagree": 0}, "on_each_pair's_order": {"agree": 33, "disagree": 2, "too_close_to_tell": 1}, "mean_difference": -0.159, "mean_absolute_difference_as_percent_of_the_mean_size": 10.7, "mean_absolute_difference_in_changes_between_members_as_percent_of_their_mean_size": 25.6}, "RPBE against r²SCAN": {"on_each_member's_sign": {"agree": 9, "disagree": 0}, "on_each_pair's_order": {"agree": 34, "disagree": 0, "too_close_to_tell": 2}, "mean_difference": 0.0933, "mean_absolute_difference_as_percent_of_the_mean_size": 5.8, "mean_absolute_difference_in_changes_between_members_as_percent_of_their_mean_size": 7.2}}}]}